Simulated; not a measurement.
{"title": "Ordered monolayers of R–COOH (R = 11-hydroxyundecyl) on bare AlN(10-10)", "method": "Plane-wave PAW DFT in VASP 6.6.1, at 0 K with no vibrations. rev-vdW-DF2 relaxed the structures, and r²SCAN+rVV10, optB88-vdW and BEEF-vdW are single points on those. The three vdW-DFs use VASP's recommended PAW datasets at 500 eV, and r²SCAN+rVV10 harder ones at 600 eV. The single points have real-space projectors, a dipole correction and on a metal a finer mesh of k-points than the relaxations. Smearing is Gaussian, of 0.15 eV on a metal and otherwise 0.03, and energies are extrapolated to none. At each density, rigid molecules with extended chains were packed from random starts, the learned potential PET-MAD-S with D3 relaxed and varied the best of those, and DFT relaxed the lowest few. The free molecule is the lowest of up to four conformers, with its chain extended. A second search on the potential began from the lowest arrangements of the heads and their protons that it had found with ethyl tails.", "known_errors": "This kind of calculation missed our marks against measured monolayers, each of which was compared at its measured density, or else at the one with the lowest energy per molecule. For 33 layers the change of work function was off by 0.5 to 0.6 eV (69 to 87%, by the functional), mostly too negative, which is about as poor as guessing one value. Only 8 of those were measured from a clean face, and there rev-vdW-DF2 was off by 0.4 eV (56%). The tilts of 22 were off by 23° (109%), mostly too large. The thicknesses of 13 were off by 18%, and the densities of 18 by 19%, both mostly too small. The energies are unchecked. A second, harder search of 55 random layers found a packing over 0.1 eV lower for 3 of them, by up to 0.3 eV (16%). It moved their changes of work function, which depend strongly on the packing, by about 0.14 eV (12%) on average, and by up to 1.6 eV. Finer k-points moved 16 layers' energies by at most 0.02 eV (0.3% on average). The layer is a perfect crystal with at most three molecules in its cell, on a flat face. So small a cell can space the heads unevenly, which overstates a layer's crowding. A real layer has disordered chains, domains and pinholes, and may rebuild the face, as thiolates do on Cu, Ag and Au by binding adatoms. The search started from the stated form of the head, with acidic protons free to move, so another form may be lower. No barrier to forming the layer, or to its falling apart, was calculated. The energies leave out the entropy that a gas loses on binding, and any solvent, so they don't by themselves say which density forms. ", "face": {"name": "bare AlN(10-10)", "made": "The slab was cut from the bulk crystal, with 4 bilayers and a bare, relaxed back. The lowest 2 are held. It keeps the lattice constants of r²SCAN+rVV10, and was relaxed again in each layer's own cell."}, "molecule": {"formula": "C₁₂H₂₄O₃", "smiles": "OC(=O)CCCCCCCCCCCO", "R": "11-hydroxyundecyl"}, "equation": "R–COOH → RCOO* + H*", "notation": "* marks what is on the face, and a negative energy is downhill from the clean face and the gas. The H* is on one of the face's anions. A tilt is from the face's normal, and the thickness runs from the clean face's highest atom to each molecule's highest, both other than H, and is averaged over the cell's molecules. The change of work function is that of the vacuum level over the face, against that under the slab. It leaves out band bending.", "layers": [{"molecules_per_nm²": 4.32, "area_per_molecule_Å²": 23.2, "molecules_in_the_cell": 2, "k_points": "2×4", "energy_of_the_equation_per_molecule_eV": {"rev-vdW-DF2": -4.99, "r²SCAN+rVV10": -5.24, "optB88-vdW": -5.51, "BEEF-vdW": -4.55}, "energy_per_area_in_rev-vdW-DF2_eV_per_nm²": -21.5, "change_of_work_function_eV": {"rev-vdW-DF2": -0.47, "r²SCAN+rVV10": -0.46, "optB88-vdW": -0.46, "BEEF-vdW": -0.34}, "tilt_of_each_tail_degrees": [42, 37], "thickness_Å": 13.9, "gauche_bonds_within_the_cell's_tails": 0, "each_molecule's_bonds_to_the_face_Å": ["O–Al 1.80", "O–Al 1.84, O–Al 1.89"], "packings_relaxed_with_the_potential": 480, "DFT's_other_packings_above_it_eV_per_molecule": [0.01, 0.18]}, {"molecules_per_nm²": 3.24, "area_per_molecule_Å²": 30.9, "molecules_in_the_cell": 1, "k_points": "3×3", "energy_of_the_equation_per_molecule_eV": {"rev-vdW-DF2": -5.43, "r²SCAN+rVV10": -5.72, "optB88-vdW": -5.94, "BEEF-vdW": -5.13}, "energy_per_area_in_rev-vdW-DF2_eV_per_nm²": -17.6, "change_of_work_function_eV": {"rev-vdW-DF2": -1.29, "r²SCAN+rVV10": -1.3, "optB88-vdW": -1.29, "BEEF-vdW": -1.2}, "tilt_of_each_tail_degrees": [53], "thickness_Å": 11.0, "gauche_bonds_within_the_cell's_tails": 0, "each_molecule's_bonds_to_the_face_Å": ["O–Al 1.85, O–Al 1.92"], "packings_relaxed_with_the_potential": 230, "DFT's_other_packings_above_it_eV_per_molecule": [0.03, 0.07]}, {"molecules_per_nm²": 2.59, "area_per_molecule_Å²": 38.6, "molecules_in_the_cell": 2, "k_points": "2×3", "energy_of_the_equation_per_molecule_eV": {"rev-vdW-DF2": -5.4, "r²SCAN+rVV10": -5.7, "optB88-vdW": -5.9, "BEEF-vdW": -5.04}, "energy_per_area_in_rev-vdW-DF2_eV_per_nm²": -14.0, "change_of_work_function_eV": {"rev-vdW-DF2": -1.3, "r²SCAN+rVV10": -1.31, "optB88-vdW": -1.3, "BEEF-vdW": -1.22}, "tilt_of_each_tail_degrees": [64, 65], "thickness_Å": 8.9, "gauche_bonds_within_the_cell's_tails": 1, "each_molecule's_bonds_to_the_face_Å": ["O–Al 1.86, O–Al 1.90", "O–Al 1.87, O–Al 1.89"], "packings_relaxed_with_the_potential": 480, "DFT's_other_packings_above_it_eV_per_molecule": [0.08, 0.2]}], "between_the_densities": {"molecules_per_nm²_with_the_lowest_energy_per_molecule": {"rev-vdW-DF2": 3.24, "r²SCAN+rVV10": 3.24, "optB88-vdW": 3.24, "BEEF-vdW": 3.24}, "one_density_is_within_0.05_eV_of_the_lowest_in_every_method": true, "energy_of_each_added_molecule_eV": {"from 2.59 to 3.24 per nm²": {"rev-vdW-DF2": -5.6, "r²SCAN+rVV10": -5.8, "optB88-vdW": -6.1, "BEEF-vdW": -5.5}, "from 3.24 to 4.32 per nm²": {"rev-vdW-DF2": -3.6, "r²SCAN+rVV10": -3.8, "optB88-vdW": -4.2, "BEEF-vdW": -2.8}}, "note": "An added molecule's energy is a small difference between two layers, which magnifies their errors several times."}, "structure_of_one_layer": {"molecules_per_nm²": 4.32, "cell_Å": [[8.213, 4.386, 0.0], [-2.343, 4.386, 0.0], [0.0, 0.0, 48.0]], "atoms_Å": ["Al 4.04 2.31 1.20 held", "N 3.22 3.86 1.00 held", "Al 4.31 5.10 1.76 held", "N 3.42 6.78 1.84 held", "Al 5.47 2.94 3.68 held", "N 4.58 4.61 3.64 held", "Al 5.67 5.85 4.51 held", "N 4.78 7.53 4.53 held", "Al 6.83 3.66 6.35", "N 5.94 5.34 6.35", "Al -1.17 2.20 7.24", "N -2.07 3.88 7.24", "Al -2.36 4.41 9.02", "N -0.89 1.70 9.09", "Al 0.24 2.97 9.88", "N -0.70 4.59 9.89", "Al 6.78 3.77 1.20 held", "N 5.96 5.32 1.00 held", "Al -1.16 2.18 1.76 held", "N -2.06 3.85 1.84 held", "Al -0.01 0.02 3.68 held", "N -0.90 1.68 3.64 held", "Al 0.20 2.93 4.51 held", "N -0.70 4.60 4.53 held", "Al 1.36 0.75 6.34", "N 0.46 2.41 6.33", "Al 1.57 3.67 7.21", "N 0.65 5.33 7.22", "Al 0.45 5.88 9.04", "N 1.85 3.14 8.99", "Al 2.87 4.44 9.91", "N 2.03 6.04 9.90", "Al 1.31 0.85 1.20 held", "N 0.48 2.39 1.00 held", "Al 1.58 3.64 1.76 held", "N 0.68 5.31 1.84 held", "Al 2.73 1.48 3.68 held", "N 1.84 3.15 3.64 held", "Al 2.93 4.39 4.51 held", "N 2.04 6.07 4.53 held", "Al 4.11 2.20 6.35", "N 3.22 3.88 6.33", "Al 4.29 5.13 7.26", "N 3.41 6.81 7.25", "Al 3.07 7.28 9.09", "N 4.58 4.60 9.09", "Al 5.66 5.86 9.95", "N 4.78 7.52 9.87", "O 7.64 4.56 12.38", "C 6.59 5.18 12.64", "O 5.75 5.61 11.72", "C 6.20 5.52 14.06", "C 6.79 6.88 14.48", "C 6.37 7.27 15.90", "C 6.90 8.63 16.35", "C 6.45 9.02 17.75", "C 7.01 10.36 18.23", "C 6.54 10.75 19.63", "C 7.18 12.04 20.13", "C 6.78 12.45 21.55", "C 7.59 13.65 22.04", "C 7.34 14.03 23.50", "O 8.34 14.93 24.01", "H 5.10 5.57 14.13", "H 6.57 4.73 14.73", "H 6.46 7.66 13.77", "H 7.90 6.83 14.43", "H 6.70 6.49 16.62", "H 5.26 7.28 15.96", "H 6.57 9.41 15.63", "H 8.01 8.63 16.30", "H 6.75 8.22 18.46", "H 5.34 9.05 17.79", "H 6.73 11.15 17.51", "H 8.11 10.31 18.22", "H 6.77 9.93 20.34", "H 5.43 10.85 19.64", "H 6.95 12.87 19.43", "H 8.28 11.92 20.10", "H 5.69 12.67 21.58", "H 6.94 11.60 22.23", "H 7.40 14.53 21.40", "H 8.66 13.41 21.94", "H 6.37 14.53 23.63", "H 7.32 13.11 24.13", "H 9.21 14.44 23.98", "O 0.83 2.69 11.60", "C 2.02 2.86 12.10", "O 2.85 3.72 11.66", "C 2.44 1.91 13.18", "C 3.42 2.46 14.22", "C 2.87 3.65 15.01", "C 3.67 3.92 16.29", "C 3.23 5.17 17.03", "C 4.01 5.43 18.32", "C 3.57 6.70 19.05", "C 4.33 6.96 20.34", "C 3.80 8.16 21.12", "C 4.48 8.36 22.47", "C 3.77 9.33 23.40", "O 2.41 8.93 23.67", "H 1.54 1.47 13.63", "H 2.94 1.09 12.61", "H 4.37 2.73 13.73", "H 3.64 1.63 14.92", "H 1.82 3.46 15.28", "H 2.88 4.54 14.36", "H 4.75 4.00 16.04", "H 3.58 3.04 16.96", "H 2.15 5.10 17.27", "H 3.33 6.05 16.36", "H 5.09 5.50 18.08", "H 3.91 4.56 18.99", "H 2.49 6.62 19.28", "H 3.67 7.57 18.37", "H 5.41 7.11 20.12", "H 4.28 6.07 20.99", "H 3.90 9.08 20.51", "H 2.71 8.02 21.29", "H 5.52 8.72 22.33", "H 4.56 7.39 22.98", "H 4.33 9.44 24.35", "H 3.71 10.33 22.94", "H 2.40 7.96 23.87", "H -0.91 4.85 10.87", "H 4.72 7.83 10.86"]}, "run_times": ["rev-vdW-DF2 relaxation of a molecule in VASP, with the learned potential PET-MAD-S choosing the steps, 3 runs (39 atoms): 444 to 536 s each on 32 vCPUs (AMD EPYC).", "single points of a molecule in VASP, in rev-vdW-DF2, optB88-vdW, BEEF-vdW (39 atoms): 585 s on 32 vCPUs (AMD EPYC).", "single points of a molecule in VASP, in r²SCAN+rVV10 (39 atoms): 527 s on 32 vCPUs (AMD EPYC).", "search over packings with the learned potential PET-MAD-S and D3, 12 runs (70 to 158 atoms): 606 to 2,513 s each on 32 vCPUs (AMD EPYC, Intel Xeon).", "rev-vdW-DF2 relaxation in VASP, with the learned potential PET-MAD-S choosing the steps, 12 runs (71 to 158 atoms): 278 to 1,451 s each on 32 vCPUs (AMD EPYC, Intel Xeon).", "rev-vdW-DF2 relaxation in VASP, with the learned potential PET-MAD-S choosing the steps, 6 runs (32 to 48 atoms): 266 to 970 s each on 16 vCPUs (AMD EPYC, Intel Xeon).", "single points in VASP, in rev-vdW-DF2, optB88-vdW, BEEF-vdW, 4 runs (71 to 158 atoms): 268 to 1,352 s each on 32 vCPUs (AMD EPYC, Intel Xeon).", "single points in VASP, in r²SCAN+rVV10, 6 runs (32 to 158 atoms): 357 to 1,486 s each on 32 vCPUs (AMD EPYC, Intel Xeon).", "single points in VASP, in rev-vdW-DF2, with spin, 3 runs (71 to 158 atoms): 270 to 1,026 s each on 32 vCPUs (AMD EPYC, Intel Xeon).", "single points in VASP, in rev-vdW-DF2, optB88-vdW, BEEF-vdW, 2 runs (32 to 48 atoms): 349 to 915 s each on 16 vCPUs (AMD EPYC).", "search over packings with the learned potential PET-MAD-S and D3, 6 runs (43 to 71 atoms): 218 to 407 s each on 16 vCPUs (AMD EPYC)."]}